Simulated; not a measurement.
{"material": "Fm-3m Au(110) on Pnma MoO₃(100)", "family": "metals on semiconductors and insulators", "design": {"substrate": "MoO3", "film": "Au", "fit": 1}, "method": "One abrupt interface between two stoichiometric slabs in vacuum, at 0 K, with the film strained to the substrate. Indices are on the axes of each space group's standard setting. Each crystal was relaxed beforehand in r²SCAN+rVV10 in VASP. The learned potential PET-MAD ranked its faces and endings, and with D3 chose the arrangement, and but for magnetic metals and some other magnets set the film's thinning and inner displacements and each slab's far face, which DFT holds as they are. r²SCAN+rVV10 in our DFT code (PAW, 480 eV, dipole correction) relaxed up to 6 Å on each side of the interface, and the same atoms of each slab alone, for up to three pairs of endings. The values are those of the pair with the highest work of separation less the cost of its two cuts, which is the potential's less what the bare slabs gain in DFT. Band edges are those of the unstrained bulk crystals in HSE06, plus any spin–orbit shift from r²SCAN in VASP, lined up by the atoms' potentials in each slab's middle, and followed to the interface along any field there.", "check_against_measurements": {"summary": "The barriers were compared with published measurements on 249 pairs, whatever face was measured and with a pair's two barriers related by its measured gap, and were 0.45 eV off for electrons and 0.53 for holes (root mean square), with the largest misses on wide gaps. Their differences between two substrates under one metal beat predicting none, though for electrons only narrowly without the gaps of over 5 eV, but those between two metals on one substrate didn't: they were 0.44 eV off against 0.38, though 70% of those measured at 0.2 eV or more had the right sign. The works were compared with those of 62 pairs, mostly from liquid drops on ceramics or glass and then raised by 28% (the median by which the solid metals' calculated surface energies exceed their liquids' measured surface tensions), and were 0.76 J/m² too high on average, most of all on nitrides, SiC and diamond, and their differences were worse than predicting none (1.04 against 0.54 J/m²). The dipole is unchecked. Where two metals' barriers were calculated to differ by 0.65 eV or more, the measured difference was typically a third of that, so a ranking of metals is the calculation's, and may not hold in real contacts. The 25 electron barriers that were calculated at 0.6 eV or less, with 1.5 eV or more for holes, were 0.5 eV too low on average. About a fifth of the library was added after this comparison: most of its magnets, ordered alloys and semimetals, every crystal of over 24 atoms, and those with Pr, Nd or a noble gas. Eleven electron barriers with those metals, seven of them Cr's, were then 0.77 eV off, or 0.43 without Cr on BN, which was 2.2 eV too low. Three more were stopped unfinished.", "properties": {"electron barrier": {"bar": "missed, with an error in a change of substrate of 0.63 eV, against a bar of 0.40 and 1.31 for predicting no change", "least_change_taken_as_resolved": "0.65 eV"}, "hole barrier": {"bar": "missed, with an error in a change of substrate of 0.80 eV, against a bar of 0.40 and 1.71 for predicting no change", "least_change_taken_as_resolved": "0.8 eV"}}, "failed": {"a barrier's change between two metals on one substrate": "an error of 0.44 eV, against a bar of 0.40 and 0.38 for predicting no change", "work of separation": "an error in a change of 1.04 J/m², against a bar of 0.45 and 0.54 for predicting no change"}}, "known_limit": "Against measurements of liquid metals on crystals with a gap, this method's works of separation did worse than predicting no change. They are those of ideal, clean faces, and can be many times the measured ones, above all on diamond, SiC and nitrides.", "warnings": ["Nothing tests how far the two crystals would react in time, or whether this interface could be grown. Other faces, endings or oxygen contents can give very different values."], "caution": "Some of these results are doubtful; see the notes after them.", "substrate": {"formula": "MoO3", "space_group": "Pnma", "lattice_lengths_A": [13.616, 3.687, 3.901], "face": "(100)", "cells_in_the_ending": 1, "outer_planes_before_relaxing": "O, MoO at 1.8 Å, O at 2.2 Å", "on_the_relaxed_bare_face": "each element's outermost atom lies at a depth of 0.0 Å for O and 1.7 Å for Mo", "hse06_gap_eV": 3.2, "r2scan_rvv10_gap_without_spin_orbit_coupling_eV": 2.25, "spin_orbit_coupling_included": true, "bare_ionisation_energy_eV": 9.58, "bare_electron_affinity_eV": 6.37}, "film": {"formula": "Au", "space_group": "Fm-3m", "lattice_lengths_A": [4.112, 4.112, 4.112], "face": "(110)", "cells_in_the_ending": 1, "outer_planes_before_relaxing": "Au, Au at 1.5 Å, Au at 2.9 Å", "note": "The lattice lengths are the unstrained crystal's, and the bare levels the strained film's.", "bare_work_function_eV": 5.05}, "fit": "6 cells of Au(110) on 5 of MoO₃(100), with [001] along [02-1], in 71.9 Å² and 168 atoms; the film is strained by +2.8% and −2.4% in the plane and −0.1% along its normal", "values": {"electron_barrier_eV": 0.28, "hole_barrier_eV": 2.93, "work_of_separation_J_per_m2": 0.53, "shortest_distance_across_A": 2.27, "interface_dipole_eV": -1.59}, "standard_errors": {"electron_barrier_eV": 0.2, "hole_barrier_eV": 0.2, "interface_dipole_eV": 0.2}, "definitions": {"electron_barrier_eV": "The substrate's conduction edge less the Fermi level.", "hole_barrier_eV": "The Fermi level less the substrate's valence edge.", "work_of_separation_J_per_m2": "The energy to part the interface into two relaxed slabs, with the film still strained.", "shortest_distance_across_A": "The shortest distance between an atom of the substrate and one of the film.", "interface_dipole_eV": "How far joining raises the film's levels against the substrate's, from where a common vacuum level puts them.", "standard_errors": "Rough allowances for tied endings, a field in a slab, charge in r²SCAN's bands or a semimetal's gap on the k-mesh. They aren't statistical, and leave out the method's own error."}, "search": ["the learned potential PET-MAD, with D3's dispersion, relaxed 32 placings, and has a work of separation of 0.56 J/m² for this one", "MoO₃ ends, before relaxing and in one cell of its face, in O, MoO at 1.8 Å, O at 2.2 Å"], "other_endings": [], "bonding": "shortest distance across 2.27 Å (Au–O, the film's atom first); contacts within 1.17 times their covalent radii and 0.7 Å of both atoms' shortest: Au–O 5.6 per nm² at 2.27–2.34 Å", "structure": {"cell_A": [[-7.374, 3.901, 0.0], [-3.687, -7.803, 0.0], [0.0, 0.0, 46.08]], "symbols": "O Mo O O O O Mo O O Mo O O O O Mo O O Mo O O O O Mo O O Mo O O O O Mo O O Mo O O O O Mo O O Mo O O O O Mo O O Mo O O O O Mo O O Mo O O O O Mo O O Mo O O O O Mo O O Mo O O O O Mo O O Mo O O O O Mo O O Mo O O O O Mo O O Mo O O O O Mo O O Mo O O O O Mo O O Mo O O O O Mo O Au Au Au Au Au Au Au Au Au Au Au Au Au Au Au Au Au Au Au Au Au Au Au Au Au Au Au Au Au Au Au Au Au Au Au Au Au Au Au Au Au Au Au Au Au Au Au Au", "substrate_atoms": 120, "positions_from_the_learned_potential_A": [[-6.45, -3.79, 7.1], [-6.45, -3.62, 8.76], [-6.46, -1.89, 8.98], [-4.61, -3.92, 9.3], [-6.46, 0.0, 11.14], [-4.61, -2.02, 11.44], [-4.61, -0.29, 11.67], [-4.61, -0.13, 13.33], [-6.45, -2.08, 13.92], [-6.45, -2.25, 15.59], [-6.45, -0.08, 15.81], [-4.61, -1.95, 16.12], [-6.45, -1.95, 17.94], [-4.61, -3.82, 18.25], [-4.61, -1.65, 18.47], [-4.61, -1.82, 20.14], [-6.45, -3.77, 20.73], [-6.46, -3.61, 22.39], [-6.45, -1.88, 22.64], [-4.61, -3.9, 22.99], [-6.45, 0.0, 24.79], [-4.61, -2.01, 25.06], [-4.59, -0.28, 25.25], [-4.52, -0.11, 26.95], [-6.45, 0.11, 7.1], [-6.45, 0.28, 8.76], [-6.46, 2.02, 8.98], [-4.61, -0.02, 9.3], [-10.14, -3.9, 11.14], [-4.61, 1.88, 11.44], [-8.3, -4.19, 11.67], [-8.3, -4.04, 13.33], [-6.45, 1.82, 13.92], [-6.45, 1.65, 15.59], [-10.14, -3.98, 15.81], [-4.61, 1.95, 16.12], [-6.45, 1.95, 17.94], [-4.61, 0.08, 18.25], [-4.61, 2.25, 18.47], [-4.61, 2.08, 20.14], [-6.45, 0.13, 20.73], [-6.45, 0.29, 22.39], [-6.45, 2.03, 22.63], [-4.61, 0.01, 22.98], [-10.15, -3.9, 24.76], [-4.61, 1.88, 25.11], [-8.31, -4.19, 25.24], [-8.37, -3.94, 26.94], [-2.77, -3.79, 7.1], [-2.77, -3.62, 8.76], [-2.77, -1.89, 8.98], [-8.3, -0.02, 9.3], [-2.77, 0.0, 11.14], [-8.3, 1.88, 11.44], [-0.92, -0.29, 11.67], [-0.92, -0.13, 13.33], [-2.77, -2.08, 13.92], [-2.77, -2.25, 15.59], [-2.77, -0.08, 15.81], [-8.3, 1.95, 16.12], [-2.77, -1.95, 17.94], [-8.3, 0.08, 18.25], [-0.92, -1.65, 18.47], [-0.92, -1.82, 20.14], [-2.77, -3.77, 20.73], [-2.76, -3.61, 22.39], [-2.77, -1.88, 22.63], [-8.29, 0.01, 22.98], [-2.76, 0.01, 24.76], [-8.3, 1.87, 25.11], [-0.92, -0.29, 25.27], [-0.92, -0.08, 26.96], [-2.77, 0.11, 7.1], [-2.77, 0.28, 8.76], [-6.46, -5.79, 8.98], [-0.93, -0.02, 9.3], [-6.46, -3.9, 11.14], [-4.61, -5.92, 11.44], [-4.61, -4.19, 11.67], [-4.61, -4.04, 13.33], [-6.45, -5.99, 13.92], [-6.45, -6.15, 15.59], [-6.45, -3.98, 15.81], [-4.61, -5.85, 16.12], [-6.45, -5.85, 17.94], [-0.92, 0.08, 18.25], [-4.61, -5.55, 18.47], [-4.61, -5.72, 20.14], [-2.77, 0.13, 20.73], [-2.76, 0.3, 22.39], [-6.45, -5.77, 22.63], [-0.92, 0.0, 22.96], [-6.46, -3.9, 24.77], [-4.61, -5.91, 25.12], [-4.61, -4.18, 25.22], [-4.6, -3.91, 26.92], [-10.14, -3.79, 7.1], [-10.14, -3.62, 8.76], [-2.77, -5.79, 8.98], [-8.3, -3.92, 9.3], [-2.77, -3.9, 11.14], [-8.3, -2.02, 11.44], [-8.3, -0.29, 11.67], [-8.3, -0.13, 13.33], [-10.14, -2.08, 13.92], [-10.14, -2.25, 15.59], [-2.77, -3.98, 15.81], [-8.3, -1.95, 16.12], [-2.77, -5.85, 17.94], [-8.3, -3.82, 18.25], [-8.3, -1.65, 18.47], [-8.3, -1.82, 20.14], [-10.14, -3.77, 20.73], [-10.15, -3.61, 22.39], [-2.76, -5.77, 22.63], [-8.3, -3.9, 22.98], [-2.76, -3.9, 24.76], [-8.29, -2.02, 25.05], [-8.29, -0.29, 25.23], [-8.3, -0.13, 26.94], [-0.87, -0.08, 38.98], [-9.48, -3.66, 37.72], [-0.88, -0.08, 36.14], [-9.48, -3.65, 34.73], [-0.87, -0.08, 33.26], [-9.48, -3.66, 31.8], [-0.87, -0.09, 30.28], [-9.49, -3.66, 28.97], [-4.56, 1.87, 38.98], [-5.79, -5.61, 37.72], [-4.56, 1.87, 36.14], [-5.79, -5.6, 34.73], [-4.56, 1.87, 33.26], [-5.79, -5.6, 31.85], [-4.56, 1.87, 30.29], [-5.79, -5.63, 29.03], [-2.1, -2.69, 38.98], [-7.02, 1.54, 37.72], [-2.1, -2.68, 36.14], [-7.02, 1.55, 34.73], [-2.1, -2.68, 33.26], [-7.01, 1.54, 31.84], [-2.11, -2.66, 30.29], [-7.01, 1.56, 29.02], [-5.79, -0.73, 38.98], [-3.33, -0.41, 37.72], [-5.79, -0.73, 36.14], [-3.33, -0.4, 34.73], [-5.78, -0.73, 33.26], [-3.32, -0.4, 31.81], [-5.77, -0.74, 30.29], [-3.32, -0.4, 28.97], [-3.33, -5.29, 38.98], [-8.25, -1.06, 37.72], [-3.33, -5.28, 36.14], [-8.25, -1.05, 34.73], [-3.33, -5.28, 33.26], [-8.25, -1.06, 31.82], [-3.32, -5.3, 30.3], [-8.23, -1.05, 29.03], [-7.02, -3.34, 38.98], [-4.56, -3.01, 37.72], [-7.02, -3.33, 36.14], [-4.56, -3.0, 34.73], [-7.02, -3.32, 33.26], [-4.56, -3.0, 31.81], [-7.03, -3.33, 30.29], [-4.56, -3.02, 29.02]], "relaxed_positions_A": [[-6.45, -3.79, 7.1], [-6.45, -3.62, 8.76], [-6.46, -1.89, 8.98], [-4.61, -3.92, 9.3], [-6.46, 0.0, 11.14], [-4.61, -2.02, 11.44], [-4.61, -0.29, 11.67], [-4.61, -0.13, 13.33], [-6.45, -2.08, 13.92], [-6.45, -2.25, 15.59], [-6.45, -0.08, 15.81], [-4.61, -1.95, 16.12], [-6.45, -1.95, 17.94], [-4.61, -3.82, 18.25], [-4.61, -1.65, 18.47], [-4.61, -1.82, 20.14], [-6.45, -3.77, 20.73], [-6.46, -3.6, 22.4], [-6.45, -1.87, 22.61], [-4.61, -3.88, 22.95], [-6.44, -0.02, 24.75], [-4.61, -1.99, 25.1], [-4.59, -0.21, 25.28], [-4.51, -0.08, 26.98], [-6.45, 0.11, 7.1], [-6.45, 0.28, 8.76], [-6.46, 2.02, 8.98], [-4.61, -0.02, 9.3], [-10.14, -3.9, 11.14], [-4.61, 1.88, 11.44], [-8.3, -4.19, 11.67], [-8.3, -4.04, 13.33], [-6.45, 1.82, 13.92], [-6.45, 1.65, 15.59], [-10.14, -3.98, 15.81], [-4.61, 1.95, 16.12], [-6.45, 1.95, 17.94], [-4.61, 0.08, 18.25], [-4.61, 2.25, 18.47], [-4.61, 2.08, 20.14], [-6.45, 0.13, 20.73], [-6.45, 0.3, 22.39], [-6.45, 2.03, 22.61], [-4.61, 0.02, 22.95], [-10.15, -3.94, 24.73], [-4.61, 1.91, 25.13], [-8.3, -4.11, 25.27], [-8.38, -3.94, 26.97], [-2.77, -3.79, 7.1], [-2.77, -3.62, 8.76], [-2.77, -1.89, 8.98], [-8.3, -0.02, 9.3], [-2.77, 0.0, 11.14], [-8.3, 1.88, 11.44], [-0.92, -0.29, 11.67], [-0.92, -0.13, 13.33], [-2.77, -2.08, 13.92], [-2.77, -2.25, 15.59], [-2.77, -0.08, 15.81], [-8.3, 1.95, 16.12], [-2.77, -1.95, 17.94], [-8.3, 0.08, 18.25], [-0.92, -1.65, 18.47], [-0.92, -1.82, 20.14], [-2.77, -3.77, 20.73], [-2.76, -3.6, 22.4], [-2.77, -1.87, 22.61], [-8.29, 0.02, 22.94], [-2.76, -0.03, 24.73], [-8.3, 1.89, 25.13], [-0.92, -0.22, 25.29], [-0.92, -0.08, 26.97], [-2.77, 0.11, 7.1], [-2.77, 0.28, 8.76], [-6.46, -5.79, 8.98], [-0.93, -0.02, 9.3], [-6.46, -3.9, 11.14], [-4.61, -5.92, 11.44], [-4.61, -4.19, 11.67], [-4.61, -4.04, 13.33], [-6.45, -5.99, 13.92], [-6.45, -6.15, 15.59], [-6.45, -3.98, 15.81], [-4.61, -5.85, 16.12], [-6.45, -5.85, 17.94], [-0.92, 0.08, 18.25], [-4.61, -5.55, 18.47], [-4.61, -5.72, 20.14], [-2.77, 0.13, 20.73], [-2.76, 0.3, 22.4], [-6.45, -5.77, 22.61], [-0.92, 0.02, 22.93], [-6.45, -3.93, 24.74], [-4.61, -5.9, 25.13], [-4.6, -4.11, 25.24], [-4.57, -3.92, 26.95], [-10.14, -3.79, 7.1], [-10.14, -3.62, 8.76], [-2.77, -5.79, 8.98], [-8.3, -3.92, 9.3], [-2.77, -3.9, 11.14], [-8.3, -2.02, 11.44], [-8.3, -0.29, 11.67], [-8.3, -0.13, 13.33], [-10.14, -2.08, 13.92], [-10.14, -2.25, 15.59], [-2.77, -3.98, 15.81], [-8.3, -1.95, 16.12], [-2.77, -5.85, 17.94], [-8.3, -3.82, 18.25], [-8.3, -1.65, 18.47], [-8.3, -1.82, 20.14], [-10.14, -3.77, 20.73], [-10.15, -3.6, 22.39], [-2.77, -5.77, 22.61], [-8.3, -3.88, 22.95], [-2.77, -3.94, 24.7], [-8.3, -2.0, 25.08], [-8.29, -0.21, 25.25], [-8.33, -0.12, 26.97], [-0.87, -0.09, 38.9], [-9.48, -3.66, 37.65], [-0.88, -0.08, 36.06], [-9.48, -3.66, 34.65], [-0.88, -0.08, 33.2], [-9.49, -3.66, 31.76], [-0.88, -0.08, 30.26], [-9.5, -3.66, 28.97], [-4.56, 1.86, 38.9], [-5.79, -5.61, 37.65], [-4.57, 1.87, 36.06], [-5.79, -5.61, 34.65], [-4.56, 1.87, 33.21], [-5.79, -5.59, 31.81], [-4.56, 1.87, 30.32], [-5.82, -5.63, 29.05], [-2.1, -2.69, 38.9], [-7.02, 1.54, 37.65], [-2.11, -2.68, 36.06], [-7.02, 1.55, 34.65], [-2.11, -2.68, 33.2], [-7.03, 1.53, 31.81], [-2.11, -2.66, 30.27], [-6.99, 1.57, 29.05], [-5.79, -0.74, 38.9], [-3.34, -0.41, 37.65], [-5.79, -0.73, 36.06], [-3.33, -0.4, 34.65], [-5.78, -0.74, 33.2], [-3.32, -0.4, 31.76], [-5.78, -0.74, 30.28], [-3.32, -0.41, 28.97], [-3.33, -5.29, 38.9], [-8.25, -1.06, 37.65], [-3.34, -5.28, 36.06], [-8.25, -1.05, 34.65], [-3.33, -5.28, 33.2], [-8.25, -1.06, 31.77], [-3.33, -5.3, 30.27], [-8.24, -1.04, 29.04], [-7.02, -3.34, 38.9], [-4.56, -3.01, 37.65], [-7.02, -3.33, 36.06], [-4.56, -3.0, 34.65], [-7.03, -3.32, 33.2], [-4.56, -3.0, 31.76], [-7.04, -3.33, 30.27], [-4.57, -3.02, 29.03]], "largest_force_eV_per_A": 0.064}, "notes_on_the_results": {"warnings": ["The Fermi level has reached r²SCAN's own conduction band, whose carriers hold it back, so the barriers are less sure. The edges are read just behind the relaxed atoms."]}, "run_times": ["structure search with the learned potential PET-MAD and D3 (168 atoms): 399 s on 16 vCPUs (AMD EPYC).", "r²SCAN+rVV10 potentials and edges of a bulk crystal in our DFT code (16 atoms): 6 s on 16 vCPUs (AMD EPYC).", "HSE06 band edges of a bulk crystal in our DFT code (16 atoms): 13 s on 16 vCPUs (Intel Xeon).", "r²SCAN+rVV10 relaxation of a slab in our DFT code, 3 runs (48 to 168 atoms): 51 to 629 s each on 16 vCPUs (Intel Xeon).", "r²SCAN+rVV10 single point of a slab in our DFT code, 3 runs (48 to 168 atoms): 126 to 469 s each on 16 vCPUs (Intel Xeon)."]}